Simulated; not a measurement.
{"formula": "Y3Cu2In9", "space_group": "Immm", "property": "Bader charges", "method": {"name": "r²SCAN, with Bader's analysis of the density", "program": "our DFT code", "known_error": "In our tests on over 100 crystals, our DFT code's and VASP's mean charges of an element differed by 0.01 e in the median, and by about 0.3 e at most, in perchlorates, where our DFT code's match a calculation with all the electrons."}, "notes": ["Sites are numbered by element in the order of the structure's list, and are given only where an element's atoms differ by 0.05 e or more.", "A Bader charge is not an oxidation state: in a salt it's usually smaller, and in an alloy it also counts how the atoms share the space.", "Our own script averages the atoms' charges, and gives any maximum of the density on a bond between two like atoms of a non-metal or metalloid to those atoms.", "Electrons between the atoms, as in an electride, count as an atom's unless the density has a maximum there."], "structure": {"cell": {"a": 4.463, "b": 11.254, "c": 12.866}, "sites": [["Y", "2a", 0, 0, 0], ["Y", "4i", 0, 0, 0.3171], ["Cu", "4h", 0, 0.1955, 0.5], ["In", "2d", 0.5, 0, 0.5], ["In", "8l", 0, 0.2862, 0.1314], ["In", "8l", 0, 0.3735, 0.3502]], "relaxed_in": "r²SCAN", "starting_structure": "a guess, made by putting other elements into a known structure and scaling its cell"}, "values": {"mean_charges_e": {"Y": 1.54, "Cu": -0.46, "In": -0.41}, "charges_of_unlike_sites_e": {"Y1": 1.49, "Y2": 1.56, "In1": -0.45, "In2": -0.24, "In3": -0.57}, "mean_basin_volumes_Å3": {"Y": 18.4, "Cu": 17.7, "In": 25.8}}, "ground_state": {"method": "r²SCAN", "program": "our DFT code", "energy_above_hull_meV_per_atom": 101, "magnetic_order": "none"}, "run_times": {"this_property": ["Our DFT code, r²SCAN single point with Bader charges (14 atoms, 288 k-points): 11 s on 16 vCPUs (AMD EPYC)."]}}